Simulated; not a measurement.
{"series": "Selective deposition: HfCl₄ [hafnium tetrachloride] on a layer of NMe₃ [trimethylamine] on each surface", "what_changes": "the surface", "about": "These values are gathered from the members' own records, and the series may have further members that aren't given here. A pair of members is compared in the methods that have both. The methods disagree on it if two put it in opposite orders, each by more than any stated margin, and it's otherwise too close to tell if one is within that margin. Signs are counted likewise. A percentage is null where the mean size is within the margin. Agreement between methods doesn't show that they're right.", "quantities": [{"quantity": "the whole precursor's adsorption energy on the full layer, in eV", "methods_and_checks": ["Plane-wave PAW DFT on slabs in the DFT code. Learned potentials proposed the structures, r²SCAN+rVV10 converged them, and any other method is a single point on those. Energies have no zero-point terms. Each member has the fastest of its searched reactions, by transition-state theory at 250 °C and 10 Pa, so the sort can change along the series. A product can fall back until its by-product leaves, or until a further step uses it up, which is assumed to take a second. An H atom that splits off an arriving molecule on a metal is assumed not to return. The layer is one packing in a small periodic cell, on an ideal slab, and a missing molecule repeats in every cell. A real layer has a range of gaps, and boundaries and dirt, and can spread aside to make room. A co-reactant can also change it, as by hydrolysing a silane's remaining ligands. So these numbers don't say whether a real film grows. No barrier in a layer has been checked against a measurement. Forty cases on layers were searched again, from another seed and with twice the effort. In r²SCAN+rVV10, 76 bound states moved by 0.06 eV on average (5% of the binding), and three were lower by 0.2 to 0.9 eV. 126 reactions' tops moved by 0.15 eV (13% of their mean distance from the gas's level): 12 were lower by 0.2 to 1.3 eV, and 14 higher by 0.2 to 1.0. So the fastest rate at 250 °C moved over a hundredfold on 17 of 75 faces. Both searches share their potentials and their rules for sites, and can miss the same path. These are calculated steps on ideal slabs, and no forecast of whether or where a film grows, even where the methods agree. A rule that we built on such steps called 22 of 50 published cases of selective deposition rightly (44%), where always saying “no selectivity” gets 25."], "members": [{"member": "bare Ru(0001)", "note": "It binds more strongly beyond a barrier to its entry.", "r²SCAN+rVV10": -0.45, "rev-vdW-DF2": -0.38, "optB88-vdW": -0.61}, {"member": "bare W(110)", "note": "It binds more strongly beyond a barrier to its entry.", "r²SCAN+rVV10": -0.52, "rev-vdW-DF2": -0.41, "optB88-vdW": -0.56}], "agreement": {"margin": 0.1, "all methods": {"on_each_member's_sign": {"agree": 2, "disagree": 0}, "on_each_pair's_order": {"agree": 0, "disagree": 0, "too_close_to_tell": 1}}, "rev-vdW-DF2 against r²SCAN+rVV10": {"on_each_member's_sign": {"agree": 2, "disagree": 0}, "on_each_pair's_order": {"agree": 0, "disagree": 0, "too_close_to_tell": 1}, "mean_difference": 0.09, "mean_absolute_difference_as_percent_of_the_mean_size": 18.6, "mean_absolute_difference_in_changes_between_members_as_percent_of_their_mean_size": null}, "optB88-vdW against r²SCAN+rVV10": {"on_each_member's_sign": {"agree": 2, "disagree": 0}, "on_each_pair's_order": {"agree": 0, "disagree": 0, "too_close_to_tell": 1}, "mean_difference": -0.1, "mean_absolute_difference_as_percent_of_the_mean_size": 20.6, "mean_absolute_difference_in_changes_between_members_as_percent_of_their_mean_size": null}}}, {"quantity": "the energy of the fastest reaction's top on the full layer, from the reactants, in eV", "methods_and_checks": ["Plane-wave PAW DFT on slabs in the DFT code. Learned potentials proposed the structures, r²SCAN+rVV10 converged them, and any other method is a single point on those. Energies have no zero-point terms. Each member has the fastest of its searched reactions, by transition-state theory at 250 °C and 10 Pa, so the sort can change along the series. A product can fall back until its by-product leaves, or until a further step uses it up, which is assumed to take a second. An H atom that splits off an arriving molecule on a metal is assumed not to return. The layer is one packing in a small periodic cell, on an ideal slab, and a missing molecule repeats in every cell. A real layer has a range of gaps, and boundaries and dirt, and can spread aside to make room. A co-reactant can also change it, as by hydrolysing a silane's remaining ligands. So these numbers don't say whether a real film grows. No barrier in a layer has been checked against a measurement. Forty cases on layers were searched again, from another seed and with twice the effort. In r²SCAN+rVV10, 76 bound states moved by 0.06 eV on average (5% of the binding), and three were lower by 0.2 to 0.9 eV. 126 reactions' tops moved by 0.15 eV (13% of their mean distance from the gas's level): 12 were lower by 0.2 to 1.3 eV, and 14 higher by 0.2 to 1.0. So the fastest rate at 250 °C moved over a hundredfold on 17 of 75 faces. Both searches share their potentials and their rules for sites, and can miss the same path. These are calculated steps on ideal slabs, and no forecast of whether or where a film grows, even where the methods agree. A rule that we built on such steps called 22 of 50 published cases of selective deposition rightly (44%), where always saying “no selectivity” gets 25."], "members": [{"member": "bare Ru(0001)", "note": "HfCl₄ → HfCl₃* + Cl*. Its top is a constrained structure, and no saddle. Somewhere on its path inhibitors have moved across the face, with no barrier calculated for that.", "r²SCAN+rVV10": -0.35, "rev-vdW-DF2": -0.21, "optB88-vdW": -0.45}, {"member": "bare W(110)", "note": "HfCl₄ → HfCl₃* + Cl*. Its top is a constrained structure, and no saddle. Somewhere on its path inhibitors have moved across the face, with no barrier calculated for that.", "r²SCAN+rVV10": -0.3, "rev-vdW-DF2": -0.09, "optB88-vdW": -0.33}], "agreement": {"margin": 0.1, "all methods": {"on_each_member's_sign": {"agree": 1, "disagree": 0, "too_close_to_tell": 1}, "on_each_pair's_order": {"agree": 0, "disagree": 0, "too_close_to_tell": 1}}, "rev-vdW-DF2 against r²SCAN+rVV10": {"on_each_member's_sign": {"agree": 1, "disagree": 0, "too_close_to_tell": 1}, "on_each_pair's_order": {"agree": 0, "disagree": 0, "too_close_to_tell": 1}, "mean_difference": 0.175, "mean_absolute_difference_as_percent_of_the_mean_size": 53.8, "mean_absolute_difference_in_changes_between_members_as_percent_of_their_mean_size": null}, "optB88-vdW against r²SCAN+rVV10": {"on_each_member's_sign": {"agree": 2, "disagree": 0}, "on_each_pair's_order": {"agree": 0, "disagree": 0, "too_close_to_tell": 1}, "mean_difference": -0.065, "mean_absolute_difference_as_percent_of_the_mean_size": 20.0, "mean_absolute_difference_in_changes_between_members_as_percent_of_their_mean_size": null}}}, {"quantity": "the whole precursor's adsorption energy on the layer with one molecule missing, in eV", "methods_and_checks": ["Plane-wave PAW DFT on slabs in the DFT code. Learned potentials proposed the structures, r²SCAN+rVV10 converged them, and any other method is a single point on those. Energies have no zero-point terms. Each member has the fastest of its searched reactions, by transition-state theory at 250 °C and 10 Pa, so the sort can change along the series. A product can fall back until its by-product leaves, or until a further step uses it up, which is assumed to take a second. An H atom that splits off an arriving molecule on a metal is assumed not to return. The layer is one packing in a small periodic cell, on an ideal slab, and a missing molecule repeats in every cell. A real layer has a range of gaps, and boundaries and dirt, and can spread aside to make room. A co-reactant can also change it, as by hydrolysing a silane's remaining ligands. So these numbers don't say whether a real film grows. No barrier in a layer has been checked against a measurement. Forty cases on layers were searched again, from another seed and with twice the effort. In r²SCAN+rVV10, 76 bound states moved by 0.06 eV on average (5% of the binding), and three were lower by 0.2 to 0.9 eV. 126 reactions' tops moved by 0.15 eV (13% of their mean distance from the gas's level): 12 were lower by 0.2 to 1.3 eV, and 14 higher by 0.2 to 1.0. So the fastest rate at 250 °C moved over a hundredfold on 17 of 75 faces. Both searches share their potentials and their rules for sites, and can miss the same path. These are calculated steps on ideal slabs, and no forecast of whether or where a film grows, even where the methods agree. A rule that we built on such steps called 22 of 50 published cases of selective deposition rightly (44%), where always saying “no selectivity” gets 25."], "members": [{"member": "bare Ru(0001)", "r²SCAN+rVV10": -2.49, "rev-vdW-DF2": -1.97, "optB88-vdW": -2.0}, {"member": "bare W(110)", "r²SCAN+rVV10": -0.56, "rev-vdW-DF2": -0.48, "optB88-vdW": -0.66}], "agreement": {"margin": 0.1, "all methods": {"on_each_member's_sign": {"agree": 2, "disagree": 0}, "on_each_pair's_order": {"agree": 1, "disagree": 0}}, "rev-vdW-DF2 against r²SCAN+rVV10": {"on_each_member's_sign": {"agree": 2, "disagree": 0}, "on_each_pair's_order": {"agree": 1, "disagree": 0}, "mean_difference": 0.3, "mean_absolute_difference_as_percent_of_the_mean_size": 19.7, "mean_absolute_difference_in_changes_between_members_as_percent_of_their_mean_size": 22.8}, "optB88-vdW against r²SCAN+rVV10": {"on_each_member's_sign": {"agree": 2, "disagree": 0}, "on_each_pair's_order": {"agree": 1, "disagree": 0}, "mean_difference": 0.195, "mean_absolute_difference_as_percent_of_the_mean_size": 19.3, "mean_absolute_difference_in_changes_between_members_as_percent_of_their_mean_size": 30.6}}}, {"quantity": "the energy of the fastest reaction's top on the layer with one molecule missing, from the reactants, in eV", "methods_and_checks": ["Plane-wave PAW DFT on slabs in the DFT code. Learned potentials proposed the structures, r²SCAN+rVV10 converged them, and any other method is a single point on those. Energies have no zero-point terms. Each member has the fastest of its searched reactions, by transition-state theory at 250 °C and 10 Pa, so the sort can change along the series. A product can fall back until its by-product leaves, or until a further step uses it up, which is assumed to take a second. An H atom that splits off an arriving molecule on a metal is assumed not to return. The layer is one packing in a small periodic cell, on an ideal slab, and a missing molecule repeats in every cell. A real layer has a range of gaps, and boundaries and dirt, and can spread aside to make room. A co-reactant can also change it, as by hydrolysing a silane's remaining ligands. So these numbers don't say whether a real film grows. No barrier in a layer has been checked against a measurement. Forty cases on layers were searched again, from another seed and with twice the effort. In r²SCAN+rVV10, 76 bound states moved by 0.06 eV on average (5% of the binding), and three were lower by 0.2 to 0.9 eV. 126 reactions' tops moved by 0.15 eV (13% of their mean distance from the gas's level): 12 were lower by 0.2 to 1.3 eV, and 14 higher by 0.2 to 1.0. So the fastest rate at 250 °C moved over a hundredfold on 17 of 75 faces. Both searches share their potentials and their rules for sites, and can miss the same path. These are calculated steps on ideal slabs, and no forecast of whether or where a film grows, even where the methods agree. A rule that we built on such steps called 22 of 50 published cases of selective deposition rightly (44%), where always saying “no selectivity” gets 25."], "members": [{"member": "bare Ru(0001)", "note": "HfCl₄ → HfCl₃* + Cl*.", "r²SCAN+rVV10": -2.11, "rev-vdW-DF2": -1.56, "optB88-vdW": -1.58}, {"member": "bare W(110)", "note": "HfCl₄ → HfCl₃* + Cl*. Somewhere on its path inhibitors have moved across the face, with no barrier calculated for that.", "r²SCAN+rVV10": -1.76, "rev-vdW-DF2": -1.45, "optB88-vdW": -1.49}], "agreement": {"margin": 0.1, "all methods": {"on_each_member's_sign": {"agree": 2, "disagree": 0}, "on_each_pair's_order": {"agree": 0, "disagree": 0, "too_close_to_tell": 1}}, "rev-vdW-DF2 against r²SCAN+rVV10": {"on_each_member's_sign": {"agree": 2, "disagree": 0}, "on_each_pair's_order": {"agree": 1, "disagree": 0}, "mean_difference": 0.43, "mean_absolute_difference_as_percent_of_the_mean_size": 22.2, "mean_absolute_difference_in_changes_between_members_as_percent_of_their_mean_size": 68.6}, "optB88-vdW against r²SCAN+rVV10": {"on_each_member's_sign": {"agree": 2, "disagree": 0}, "on_each_pair's_order": {"agree": 0, "disagree": 0, "too_close_to_tell": 1}, "mean_difference": 0.4, "mean_absolute_difference_as_percent_of_the_mean_size": 20.7, "mean_absolute_difference_in_changes_between_members_as_percent_of_their_mean_size": 74.3}}}]}